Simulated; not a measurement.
{"series": "Au at the grain boundaries of Mo (bcc)", "what_changes": "the boundary", "about": "These values are gathered from the members' own records, and the series may have further members that aren't given here. A pair of members is compared in the methods that have both. The methods disagree on it if two put it in opposite orders, each by more than any stated margin, and it's otherwise too close to tell if one is within that margin. Signs are counted likewise. A percentage is null where the mean size is within the margin. Agreement between methods doesn't show that they're right.", "quantities": [{"quantity": "segregation energy, in eV: the guest's lowest form at the boundary less its lowest in the bulk, so negative where it's bound", "methods_and_checks": ["r²SCAN relaxations, from a learned potential's search, with the other methods as single points on those structures, scaled to their own lattices. They're at 0 K, with one guest in a small periodic cell. In our tests on 14 cases in metals, twice the area moved the lowest segregation energy by 0.04 eV on average (6% of the mean size, and at most 0.20 eV), and the change in the work of separation by 0.05 eV on average (5% of the mean size, and at most 0.39 eV). Harder searches on other potentials found a form over 0.05 eV lower, in the bulk or at the boundary, in none of 40 random cases, and on the faces in 1 of 40. This sort missed its lab check, of segregation energies in metals. Differences between guests' enthalpies in one metal were off by 0.43 eV, or 139% of their measured size. The median of three of our higher-energy boundaries stood for a polycrystal. Ours is the lowest site's energy at 0 K, while a measurement is made hot, and averages over many sites."], "members": [{"member": "Σ3 (112)[1-10] symmetric tilt boundary", "r²SCAN": -0.54, "PBEsol": -0.52, "RPBE": -0.5}, {"member": "Σ3 (110) twist boundary", "r²SCAN": -0.46, "PBEsol": -0.43, "RPBE": -0.42}, {"member": "Σ5 (310)[001] symmetric tilt boundary", "r²SCAN": -0.91, "PBEsol": -0.87, "RPBE": -0.87}, {"member": "Σ13 (431)[-111] symmetric tilt boundary", "r²SCAN": -0.8, "PBEsol": -0.72, "RPBE": -0.71}, {"member": "Σ11 (332)[1-10] symmetric tilt boundary", "r²SCAN": -1.42, "PBEsol": -1.3, "RPBE": -1.25}, {"member": "Σ13 (510)[001] symmetric tilt boundary", "r²SCAN": -1.32, "PBEsol": -1.27, "RPBE": -1.29}, {"member": "Σ7 (321)[-111] symmetric tilt boundary", "r²SCAN": -1.05, "PBEsol": -0.98, "RPBE": -0.94}, {"member": "Σ3 (111)[1-10] symmetric tilt boundary", "r²SCAN": -1.55, "PBEsol": -1.41, "RPBE": -1.41}, {"member": "Σ17 (530)[001] symmetric tilt boundary", "r²SCAN": -1.16, "PBEsol": -1.04, "RPBE": -1.04}, {"member": "Σ9 (114)[1-10] symmetric tilt boundary", "r²SCAN": -1.33, "PBEsol": -1.27, "RPBE": -1.3}, {"member": "Σ19 (116)[1-10] symmetric tilt boundary", "r²SCAN": -1.36, "PBEsol": -1.29, "RPBE": -1.3}, {"member": "Σ5 (210)[001] symmetric tilt boundary", "r²SCAN": -1.36, "PBEsol": -1.27, "RPBE": -1.29}, {"member": "Σ9 (221)[1-10] symmetric tilt boundary", "r²SCAN": -1.52, "PBEsol": -1.43, "RPBE": -1.38}, {"member": "Σ5 (001) twist boundary", "r²SCAN": -1.24, "PBEsol": -1.13, "RPBE": -1.12}], "agreement": {"margin": 0.05, "all methods": {"on_each_member's_sign": {"agree": 14, "disagree": 0}, "on_each_pair's_order": {"agree": 80, "disagree": 0, "too_close_to_tell": 11}}, "PBEsol against r²SCAN": {"on_each_member's_sign": {"agree": 14, "disagree": 0}, "on_each_pair's_order": {"agree": 80, "disagree": 0, "too_close_to_tell": 11}, "mean_difference": 0.0779, "mean_absolute_difference_as_percent_of_the_mean_size": 6.8, "mean_absolute_difference_in_changes_between_members_as_percent_of_their_mean_size": 10.9}, "RPBE against r²SCAN": {"on_each_member's_sign": {"agree": 14, "disagree": 0}, "on_each_pair's_order": {"agree": 80, "disagree": 0, "too_close_to_tell": 11}, "mean_difference": 0.0857, "mean_absolute_difference_as_percent_of_the_mean_size": 7.5, "mean_absolute_difference_in_changes_between_members_as_percent_of_their_mean_size": 14.1}}}, {"quantity": "change in the ideal work of separation, in eV for each guest, when the boundary is parted into two free faces, with the guest in its lowest form on or just under either face", "methods_and_checks": ["r²SCAN relaxations, from a learned potential's search, with the other methods as single points on those structures, scaled to their own lattices. They're at 0 K, with one guest in a small periodic cell. In our tests on 14 cases in metals, twice the area moved the lowest segregation energy by 0.04 eV on average (6% of the mean size, and at most 0.20 eV), and the change in the work of separation by 0.05 eV on average (5% of the mean size, and at most 0.39 eV). Harder searches on other potentials found a form over 0.05 eV lower, in the bulk or at the boundary, in none of 40 random cases, and on the faces in 1 of 40. This sort passed its lab check, of the sign of a guest's effect on cohesion in metals. Most of those measurements are loose, and the size of the change is unchecked."], "members": [{"member": "Σ3 (112)[1-10] symmetric tilt boundary", "r²SCAN": -1.57, "PBEsol": -1.43, "RPBE": -1.72}, {"member": "Σ3 (110) twist boundary", "r²SCAN": -1.28, "PBEsol": -1.22, "RPBE": -1.53}, {"member": "Σ5 (310)[001] symmetric tilt boundary", "r²SCAN": -1.54, "PBEsol": -1.49, "RPBE": -1.6}, {"member": "Σ13 (431)[-111] symmetric tilt boundary", "r²SCAN": -1.37, "PBEsol": -1.34, "RPBE": -1.46}, {"member": "Σ11 (332)[1-10] symmetric tilt boundary", "r²SCAN": -0.74, "PBEsol": -0.79, "RPBE": -0.95}, {"member": "Σ13 (510)[001] symmetric tilt boundary", "r²SCAN": -1.36, "PBEsol": -1.28, "RPBE": -1.31}, {"member": "Σ7 (321)[-111] symmetric tilt boundary", "r²SCAN": -1.15, "PBEsol": -1.11, "RPBE": -1.26}, {"member": "Σ3 (111)[1-10] symmetric tilt boundary", "r²SCAN": -0.6, "PBEsol": -0.6, "RPBE": -0.8}, {"member": "Σ17 (530)[001] symmetric tilt boundary", "r²SCAN": -1.36, "PBEsol": -1.37, "RPBE": -1.5}, {"member": "Σ9 (114)[1-10] symmetric tilt boundary", "r²SCAN": -1.24, "PBEsol": -1.16, "RPBE": -1.3}, {"member": "Σ19 (116)[1-10] symmetric tilt boundary", "r²SCAN": -1.3, "PBEsol": -1.25, "RPBE": -1.3}, {"member": "Σ5 (210)[001] symmetric tilt boundary", "r²SCAN": -1.26, "PBEsol": -1.26, "RPBE": -1.36}, {"member": "Σ9 (221)[1-10] symmetric tilt boundary", "r²SCAN": -0.89, "PBEsol": -0.9, "RPBE": -1.06}, {"member": "Σ5 (001) twist boundary", "note": "The host's moves on the faces count from a stored cell, which moves by up to 0.5 Å with no guest.", "r²SCAN": -1.29, "PBEsol": -1.42, "RPBE": -1.44}], "agreement": {"margin": 0.05, "all methods": {"on_each_member's_sign": {"agree": 14, "disagree": 0}, "on_each_pair's_order": {"agree": 64, "disagree": 6, "too_close_to_tell": 21}}, "PBEsol against r²SCAN": {"on_each_member's_sign": {"agree": 14, "disagree": 0}, "on_each_pair's_order": {"agree": 71, "disagree": 2, "too_close_to_tell": 18}, "mean_difference": 0.0236, "mean_absolute_difference_as_percent_of_the_mean_size": 4.3, "mean_absolute_difference_in_changes_between_members_as_percent_of_their_mean_size": 23.8}, "RPBE against r²SCAN": {"on_each_member's_sign": {"agree": 14, "disagree": 0}, "on_each_pair's_order": {"agree": 66, "disagree": 3, "too_close_to_tell": 22}, "mean_difference": -0.117, "mean_absolute_difference_as_percent_of_the_mean_size": 10.3, "mean_absolute_difference_in_changes_between_members_as_percent_of_their_mean_size": 31.2}}}]}